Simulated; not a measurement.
{"material": "Cmcm ZrSi(010) on I4/mmm SnF₄(001)", "family": "metals on semiconductors and insulators", "design": {"substrate": "SnF4", "film": "ZrSi", "fit": 1}, "method": "One abrupt interface between two stoichiometric slabs in vacuum, at 0 K, with the film strained to the substrate. Indices are on the axes of each space group's standard setting. Each crystal was relaxed beforehand in r²SCAN+rVV10 in VASP. The learned potential PET-MAD ranked its faces and endings, and with D3 chose the arrangement, and but for magnetic metals and some other magnets set the film's thinning and inner displacements and each slab's far face, which DFT holds as they are. r²SCAN+rVV10 in our DFT code (PAW, 480 eV, dipole correction) relaxed up to 6 Å on each side of the interface, and the same atoms of each slab alone, for up to three pairs of endings. The values are those of the pair with the highest work of separation less the cost of its two cuts, which is the potential's less what the bare slabs gain in DFT. Band edges are those of the unstrained bulk crystals in HSE06, plus any spin–orbit shift from r²SCAN in VASP, lined up by the atoms' potentials in each slab's middle, and followed to the interface along any field there.", "check_against_measurements": {"summary": "The barriers were compared with published measurements on 249 pairs, whatever face was measured and with a pair's two barriers related by its measured gap, and were 0.45 eV off for electrons and 0.53 for holes (root mean square), with the largest misses on wide gaps. Their differences between two substrates under one metal beat predicting none, though for electrons only narrowly without the gaps of over 5 eV, but those between two metals on one substrate didn't: they were 0.44 eV off against 0.38, though 70% of those measured at 0.2 eV or more had the right sign. The works were compared with those of 62 pairs, mostly from liquid drops on ceramics or glass and then raised by 28% (the median by which the solid metals' calculated surface energies exceed their liquids' measured surface tensions), and were 0.76 J/m² too high on average, most of all on nitrides, SiC and diamond, and their differences were worse than predicting none (1.04 against 0.54 J/m²). The dipole is unchecked. Where two metals' barriers were calculated to differ by 0.65 eV or more, the measured difference was typically a third of that, so a ranking of metals is the calculation's, and may not hold in real contacts. The 25 electron barriers that were calculated at 0.6 eV or less, with 1.5 eV or more for holes, were 0.5 eV too low on average. About a fifth of the library was added after this comparison: most of its magnets, ordered alloys and semimetals, every crystal of over 24 atoms, and those with Pr, Nd or a noble gas. Eleven electron barriers with those metals, seven of them Cr's, were then 0.77 eV off, or 0.43 without Cr on BN, which was 2.2 eV too low. Three more were stopped unfinished.", "properties": {"electron barrier": {"bar": "missed, with an error in a change of substrate of 0.63 eV, against a bar of 0.40 and 1.31 for predicting no change", "least_change_taken_as_resolved": "0.65 eV"}, "hole barrier": {"bar": "missed, with an error in a change of substrate of 0.80 eV, against a bar of 0.40 and 1.71 for predicting no change", "least_change_taken_as_resolved": "0.8 eV"}}, "failed": {"a barrier's change between two metals on one substrate": "an error of 0.44 eV, against a bar of 0.40 and 0.38 for predicting no change", "work of separation": "an error in a change of 1.04 J/m², against a bar of 0.45 and 0.54 for predicting no change"}}, "known_limit": "Against measurements of liquid metals on crystals with a gap, this method's works of separation did worse than predicting no change. They are those of ideal, clean faces, and can be many times the measured ones, above all on diamond, SiC and nitrides. Our DFT code often warns that a k-mesh, which is shifted off Γ, lacks the crystal's symmetry. For 107 bulk crystals with that warning, the HSE06 gaps were within 0.1 eV of VASP's. Its effect on the slabs is untested.", "warnings": ["Nothing tests how far the two crystals would react in time, or whether this interface could be grown. Other faces, endings or oxygen contents can give very different values."], "caution": "Some of these results are doubtful; see the notes after them.", "substrate": {"formula": "SnF4", "space_group": "I4/mmm", "lattice_lengths_A": [4.065, 4.065, 7.606], "face": "(001)", "cells_in_the_ending": 1, "outer_planes_before_relaxing": "F, SnF₂ at 1.9 Å", "on_the_relaxed_bare_face": "each element's outermost atom lies at a depth of 0.0 Å for F and 1.9 Å for Sn", "hse06_gap_eV": 5.54, "r2scan_rvv10_gap_without_spin_orbit_coupling_eV": 4.07, "spin_orbit_coupling_included": true, "bare_ionisation_energy_eV": 12.5, "bare_electron_affinity_eV": 6.96}, "film": {"formula": "ZrSi", "space_group": "Cmcm", "lattice_lengths_A": [3.763, 9.933, 3.751], "face": "(010)", "cells_in_the_ending": 1, "outer_planes_before_relaxing": "Si, Zr at 0.7 Å, Zr at 2.7 Å", "on_the_relaxed_bare_face": "each element's outermost atom lies at a depth of 0.0 Å for Si and 0.6 Å for Zr", "note": "The lattice lengths are the unstrained crystal's, and the bare levels the strained film's.", "bare_work_function_eV": 4.55}, "fit": "5 cells of ZrSi(010) on 4 of SnF₄(001), with [201] along [100], in 66.1 Å² and 160 atoms; the film is strained by −3.1% and −3.4% in the plane and +1.3% along its normal", "values": {"electron_barrier_eV": 0.17, "hole_barrier_eV": 5.37, "work_of_separation_J_per_m2": 0.38, "shortest_distance_across_A": 2.2, "interface_dipole_eV": -2.59}, "standard_errors": {"electron_barrier_eV": 0.2, "hole_barrier_eV": 0.2, "interface_dipole_eV": 0.2}, "definitions": {"electron_barrier_eV": "The substrate's conduction edge less the Fermi level.", "hole_barrier_eV": "The Fermi level less the substrate's valence edge.", "work_of_separation_J_per_m2": "The energy to part the interface into two relaxed slabs, with the film still strained.", "shortest_distance_across_A": "The shortest distance between an atom of the substrate and one of the film.", "interface_dipole_eV": "How far joining raises the film's levels against the substrate's, from where a common vacuum level puts them.", "standard_errors": "Rough allowances for tied endings, a field in a slab, charge in r²SCAN's bands or a semimetal's gap on the k-mesh. They aren't statistical, and leave out the method's own error."}, "search": ["the learned potential PET-MAD, with D3's dispersion, relaxed 32 placings, and has a work of separation of 0.57 J/m² for this one", "SnF₄ ends, before relaxing and in one cell of its face, in F, SnF₂ at 1.9 Å", "ZrSi ends, before relaxing and in one cell of its face, in Si, Zr at 0.7 Å, Zr at 2.7 Å"], "other_endings": [], "bonding": "shortest distance across 2.20 Å (Zr–F, the film's atom first); contacts within 1.17 times their covalent radii and 0.7 Å of both atoms' shortest: Zr–F 6.1 per nm² at 2.20–2.23 Å", "structure": {"cell_A": [[8.129, 0.0, 0.0], [0.0, 8.129, 0.0], [0.0, 0.0, 48.0]], "symbols": "F Sn F F F F Sn F F F F Sn F F F F Sn F F F F Sn F F F F Sn F F F F Sn F F F F Sn F F F F Sn F F F F Sn F F F F Sn F F F F Sn F F F F Sn F F F F Sn F F F F Sn F F F F Sn F F F F Sn F F F F Sn F F F F Sn F F F F Sn F F F Si Zr Zr Si Si Zr Zr Si Si Zr Zr Si Si Zr Zr Si Si Zr Zr Si Si Zr Zr Si Si Zr Zr Si Si Zr Zr Si Si Zr Zr Si Si Zr Zr Si Si Zr Zr Si Si Zr Zr Si Si Zr Zr Si Si Zr Zr Si Si Zr Zr Si", "substrate_atoms": 100, "positions_from_the_learned_potential_A": [[8.12, 0.0, 6.83], [8.13, 8.13, 8.71], [8.13, 2.03, 8.69], [2.03, 8.13, 8.69], [4.06, 4.07, 10.6], [2.03, 2.03, 10.73], [2.03, 2.03, 12.62], [2.03, 0.0, 12.62], [0.0, 2.03, 12.62], [2.03, 2.03, 14.52], [0.0, 0.0, 14.53], [0.0, 0.0, 16.43], [0.0, 2.03, 16.43], [2.03, 0.0, 16.43], [4.06, 4.06, 18.33], [2.03, 2.03, 18.33], [2.03, 2.03, 20.23], [2.03, 0.0, 20.23], [0.0, 2.03, 20.23], [2.03, 2.03, 22.16], [7.96, 8.1, 22.09], [7.89, 7.89, 23.98], [8.07, 1.81, 24.35], [1.8, 8.08, 24.01], [4.37, 4.83, 25.92], [8.12, 4.07, 6.83], [8.13, 4.06, 8.71], [8.13, 6.09, 8.69], [2.03, 4.06, 8.69], [4.06, 0.0, 10.6], [2.03, 6.1, 10.73], [2.03, 6.1, 12.62], [2.03, 4.06, 12.62], [0.0, 6.1, 12.62], [2.03, 6.1, 14.52], [0.0, 4.06, 14.53], [0.0, 4.06, 16.43], [0.0, 6.1, 16.43], [2.03, 4.06, 16.43], [4.06, 8.13, 18.33], [2.03, 6.1, 18.33], [2.03, 6.1, 20.23], [2.03, 4.06, 20.23], [0.0, 6.1, 20.23], [2.05, 6.11, 22.13], [0.03, 3.89, 22.1], [0.26, 3.83, 23.98], [0.06, 5.87, 24.0], [2.29, 4.13, 24.01], [3.32, 0.32, 25.92], [4.05, 0.0, 6.83], [4.06, 8.13, 8.71], [4.06, 2.03, 8.69], [6.09, 8.13, 8.69], [8.13, 4.07, 10.6], [6.1, 2.03, 10.73], [6.1, 2.03, 12.62], [6.1, 0.0, 12.62], [4.06, 2.03, 12.62], [6.1, 2.03, 14.52], [4.06, 0.0, 14.53], [4.06, 0.0, 16.43], [4.06, 2.03, 16.43], [6.1, 0.0, 16.43], [8.13, 4.06, 18.33], [6.1, 2.03, 18.33], [6.1, 2.03, 20.23], [6.1, 0.0, 20.23], [4.06, 2.03, 20.23], [6.09, 2.03, 22.15], [4.03, 0.18, 22.09], [3.83, 0.26, 23.98], [4.14, 2.27, 24.33], [5.87, 0.07, 24.33], [0.77, 3.79, 25.92], [4.05, 4.07, 6.83], [4.06, 4.06, 8.71], [4.06, 6.09, 8.69], [6.09, 4.06, 8.69], [8.13, 0.0, 10.6], [6.1, 6.1, 10.73], [6.1, 6.1, 12.62], [6.1, 4.06, 12.62], [4.06, 6.1, 12.62], [6.1, 6.1, 14.52], [4.06, 4.06, 14.53], [4.06, 4.06, 16.43], [4.06, 6.1, 16.43], [6.1, 4.06, 16.43], [8.13, 8.13, 18.33], [6.1, 6.1, 18.33], [6.1, 6.1, 20.23], [6.1, 4.06, 20.23], [4.06, 6.1, 20.23], [6.09, 6.09, 22.16], [4.23, 4.09, 22.1], [4.33, 4.33, 23.98], [4.02, 6.35, 24.01], [6.34, 4.01, 24.33], [7.85, 7.4, 25.93], [4.48, 5.3, 41.17], [2.04, 6.11, 40.58], [4.48, 5.3, 38.43], [2.04, 6.11, 37.77], [2.85, 4.49, 36.22], [3.66, 6.93, 35.51], [2.85, 4.49, 33.45], [3.66, 6.93, 32.73], [4.47, 5.3, 31.14], [2.04, 6.11, 30.55], [4.47, 5.29, 28.17], [2.04, 6.11, 27.85], [1.22, 3.67, 41.17], [6.92, 4.48, 40.58], [1.23, 3.67, 38.43], [6.92, 4.49, 37.77], [7.73, 2.86, 36.22], [0.41, 5.3, 35.51], [7.73, 2.86, 33.45], [0.41, 5.3, 32.73], [1.23, 3.68, 31.14], [6.92, 4.49, 30.56], [1.22, 3.68, 28.16], [6.88, 4.47, 27.86], [6.1, 2.05, 41.17], [3.66, 2.86, 40.58], [6.1, 2.05, 38.43], [3.66, 2.86, 37.77], [4.48, 1.24, 36.22], [5.29, 3.68, 35.51], [4.48, 1.24, 33.45], [5.29, 3.68, 32.73], [6.1, 2.05, 31.21], [3.66, 2.86, 30.56], [6.1, 2.05, 28.49], [3.68, 2.83, 27.86], [2.85, 0.42, 41.17], [0.41, 1.23, 40.58], [2.85, 0.42, 38.43], [0.41, 1.24, 37.77], [1.23, 7.74, 36.22], [2.04, 2.05, 35.51], [1.23, 7.74, 33.45], [2.04, 2.05, 32.73], [2.85, 0.42, 31.14], [0.41, 1.24, 30.56], [2.86, 0.42, 28.17], [0.39, 1.27, 27.86], [7.73, 6.92, 41.17], [5.29, 7.74, 40.58], [7.73, 6.93, 38.43], [5.29, 7.74, 37.77], [6.1, 6.11, 36.22], [6.92, 0.42, 35.51], [6.1, 6.11, 33.45], [6.92, 0.42, 32.73], [7.73, 6.93, 31.14], [5.29, 7.74, 30.56], [7.73, 6.93, 28.17], [5.32, 7.76, 27.86]], "relaxed_positions_A": [[8.12, 0.0, 6.83], [8.13, 8.13, 8.71], [8.13, 2.03, 8.69], [2.03, 8.13, 8.69], [4.06, 4.07, 10.6], [2.03, 2.03, 10.73], [2.03, 2.03, 12.62], [2.03, 0.0, 12.62], [0.0, 2.03, 12.62], [2.03, 2.03, 14.52], [0.0, 0.0, 14.53], [0.0, 0.0, 16.43], [0.0, 2.03, 16.43], [2.03, 0.0, 16.43], [4.06, 4.06, 18.33], [2.03, 2.03, 18.33], [2.03, 2.03, 20.23], [2.03, 0.0, 20.23], [0.0, 2.03, 20.23], [2.03, 2.03, 22.15], [7.96, 8.09, 22.06], [7.87, 7.87, 23.96], [8.06, 1.79, 24.33], [1.78, 8.06, 23.98], [4.38, 4.88, 25.95], [8.12, 4.07, 6.83], [8.13, 4.06, 8.71], [8.13, 6.09, 8.69], [2.03, 4.06, 8.69], [4.06, 0.0, 10.6], [2.03, 6.1, 10.73], [2.03, 6.1, 12.62], [2.03, 4.06, 12.62], [0.0, 6.1, 12.62], [2.03, 6.1, 14.52], [0.0, 4.06, 14.53], [0.0, 4.06, 16.43], [0.0, 6.1, 16.43], [2.03, 4.06, 16.43], [4.06, 8.13, 18.33], [2.03, 6.1, 18.33], [2.03, 6.1, 20.23], [2.03, 4.06, 20.23], [0.0, 6.1, 20.23], [2.03, 6.1, 22.12], [0.04, 3.91, 22.05], [0.27, 3.81, 23.95], [0.07, 5.85, 23.99], [2.3, 4.14, 23.98], [3.24, 0.33, 25.94], [4.05, 0.0, 6.83], [4.06, 8.13, 8.71], [4.06, 2.03, 8.69], [6.09, 8.13, 8.69], [8.13, 4.07, 10.6], [6.1, 2.03, 10.73], [6.1, 2.03, 12.62], [6.1, 0.0, 12.62], [4.06, 2.03, 12.62], [6.1, 2.03, 14.52], [4.06, 0.0, 14.53], [4.06, 0.0, 16.43], [4.06, 2.03, 16.43], [6.1, 0.0, 16.43], [8.13, 4.06, 18.33], [6.1, 2.03, 18.33], [6.1, 2.03, 20.23], [6.1, 0.0, 20.23], [4.06, 2.03, 20.23], [6.1, 2.03, 22.13], [4.03, 0.17, 22.05], [3.81, 0.28, 23.95], [4.15, 2.29, 24.33], [5.85, 0.08, 24.33], [0.84, 3.76, 25.95], [4.05, 4.07, 6.83], [4.06, 4.06, 8.71], [4.06, 6.09, 8.69], [6.09, 4.06, 8.69], [8.13, 0.0, 10.6], [6.1, 6.1, 10.73], [6.1, 6.1, 12.62], [6.1, 4.06, 12.62], [4.06, 6.1, 12.62], [6.1, 6.1, 14.52], [4.06, 4.06, 14.53], [4.06, 4.06, 16.43], [4.06, 6.1, 16.43], [6.1, 4.06, 16.43], [8.13, 8.13, 18.33], [6.1, 6.1, 18.33], [6.1, 6.1, 20.23], [6.1, 4.06, 20.23], [4.06, 6.1, 20.23], [6.1, 6.1, 22.15], [4.23, 4.11, 22.06], [4.34, 4.34, 23.96], [4.0, 6.37, 23.99], [6.35, 4.0, 24.33], [7.82, 7.34, 25.95], [4.48, 5.3, 41.22], [2.04, 6.11, 40.63], [4.48, 5.3, 38.48], [2.04, 6.11, 37.82], [2.85, 4.49, 36.27], [3.66, 6.93, 35.56], [2.85, 4.49, 33.5], [3.66, 6.92, 32.78], [4.48, 5.31, 31.17], [2.04, 6.11, 30.56], [4.48, 5.29, 28.14], [2.04, 6.11, 27.85], [1.22, 3.67, 41.22], [6.92, 4.48, 40.63], [1.23, 3.67, 38.48], [6.92, 4.49, 37.82], [7.73, 2.86, 36.27], [0.41, 5.3, 35.56], [7.73, 2.86, 33.5], [0.41, 5.3, 32.78], [1.23, 3.67, 31.16], [6.91, 4.48, 30.59], [1.21, 3.67, 28.11], [6.89, 4.47, 27.86], [6.1, 2.04, 41.22], [3.66, 2.86, 40.63], [6.1, 2.05, 38.48], [3.66, 2.86, 37.82], [4.48, 1.23, 36.27], [5.29, 3.67, 35.56], [4.48, 1.23, 33.5], [5.29, 3.67, 32.78], [6.1, 2.05, 31.25], [3.67, 2.86, 30.6], [6.1, 2.05, 28.53], [3.68, 2.83, 27.87], [2.85, 0.42, 41.22], [0.41, 1.23, 40.63], [2.85, 0.42, 38.48], [0.41, 1.23, 37.82], [1.23, 7.74, 36.27], [2.04, 2.05, 35.56], [1.23, 7.74, 33.5], [2.04, 2.05, 32.78], [2.85, 0.42, 31.16], [0.41, 1.23, 30.6], [2.87, 0.42, 28.11], [0.4, 1.26, 27.87], [7.73, 6.92, 41.22], [5.29, 7.73, 40.63], [7.73, 6.92, 38.48], [5.29, 7.74, 37.82], [6.1, 6.11, 36.27], [6.92, 0.42, 35.56], [6.1, 6.11, 33.5], [6.92, 0.42, 32.78], [7.73, 6.92, 31.17], [5.3, 7.75, 30.59], [7.73, 6.93, 28.14], [5.32, 7.75, 27.86]], "largest_force_eV_per_A": 0.069}, "notes_on_the_results": {"warnings": ["The Fermi level has reached r²SCAN's own conduction band, whose carriers hold it back, so the barriers are less sure. The edges are read just behind the relaxed atoms."]}, "run_times": ["structure search with the learned potential PET-MAD and D3 (160 atoms): 516 s on 16 vCPUs (Intel Xeon).", "r²SCAN+rVV10 potentials and edges of a bulk crystal in our DFT code (5 atoms): 5 s on 16 vCPUs (AMD EPYC).", "HSE06 band edges of a bulk crystal in our DFT code (5 atoms): 6 s on 16 vCPUs (AMD EPYC).", "r²SCAN+rVV10 relaxation of a slab in our DFT code, 3 runs (60 to 160 atoms): 97 to 303 s each on 16 vCPUs (AMD EPYC, Intel Xeon).", "r²SCAN+rVV10 single point of a slab in our DFT code, 3 runs (60 to 160 atoms): 27 to 321 s each on 16 vCPUs (AMD EPYC, Intel Xeon)."]}